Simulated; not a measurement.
{"formula": "CaAg2Ga5", "space_group": "Immm", "property": "Bader charges", "method": {"name": "r²SCAN, with Bader's analysis of the density", "program": "our DFT code", "known_error": "In our tests on over 100 crystals, our DFT code's and VASP's mean charges of an element differed by 0.01 e in the median, and by about 0.3 e at most, in perchlorates, where our DFT code's match a calculation with all the electrons."}, "notes": ["Sites are numbered by element in the order of the structure's list, and are given only where an element's atoms differ by 0.05 e or more.", "A Bader charge is not an oxidation state: in a salt it's usually smaller, and in an alloy it also counts how the atoms share the space.", "Our own script averages the atoms' charges, and gives any maximum of the density on a bond between two like atoms of a non-metal or metalloid to those atoms.", "Electrons between the atoms, as in an electride, count as an atom's unless the density has a maximum there."], "structure": {"cell": {"a": 4.001, "b": 7.268, "c": 10.661}, "sites": [["Ca", "2a", 0, 0, 0], ["Ag", "4j", 0.5, 0, 0.2408], ["Ga", "2d", 0.5, 0, 0.5], ["Ga", "8l", 0, 0.187, 0.3716]], "relaxed_in": "r²SCAN", "starting_structure": "a guess, made by putting other elements into a known structure and scaling its cell"}, "values": {"mean_charges_e": {"Ca": 1.42, "Ag": -0.53, "Ga": -0.07}, "charges_of_unlike_sites_e": {"Ga1": -0.16, "Ga2": -0.05}, "mean_basin_volumes_Å3": {"Ca": 15.0, "Ag": 22.4, "Ga": 19.0}}, "ground_state": {"method": "r²SCAN", "program": "our DFT code", "energy_above_hull_meV_per_atom": 90, "magnetic_order": "none"}, "notes_on_the_results": {"notes": ["The remaining notes are on the crystal's structure and ground state.", "The crystal's relaxation began in space group C2/m with 8 atoms in the primitive cell, and ended within 0.03 Å of the higher symmetry of space group Immm."]}, "run_times": {"this_property": ["Our DFT code, r²SCAN single point with Bader charges (8 atoms, 540 k-points): 12 s on 16 vCPUs (AMD EPYC)."]}}